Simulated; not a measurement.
{"material": "R-3c Zr₃O(0001) on P3₁21 Se(10-10)", "family": "metals on semiconductors and insulators", "design": {"substrate": "Se", "film": "Zr3O", "fit": 1}, "method": "One abrupt interface between two stoichiometric slabs in vacuum, at 0 K, with the film strained to the substrate. Indices are on the axes of each space group's standard setting. Each crystal was relaxed beforehand in r²SCAN+rVV10 in VASP. The learned potential PET-MAD ranked its faces and endings, and with D3 chose the arrangement, and but for magnetic metals and some other magnets set the film's thinning and inner displacements and each slab's far face, which DFT holds as they are. r²SCAN+rVV10 in our DFT code (PAW, 480 eV, dipole correction) relaxed up to 6 Å on each side of the interface, and the same atoms of each slab alone, for up to three pairs of endings. The values are those of the pair with the highest work of separation less the cost of its two cuts, which is the potential's less what the bare slabs gain in DFT. Band edges are those of the unstrained bulk crystals in HSE06, plus any spin–orbit shift from r²SCAN in VASP, lined up by the atoms' potentials in each slab's middle, and followed to the interface along any field there.", "check_against_measurements": {"summary": "The barriers were compared with published measurements on 249 pairs, whatever face was measured and with a pair's two barriers related by its measured gap, and were 0.45 eV off for electrons and 0.53 for holes (root mean square), with the largest misses on wide gaps. Their differences between two substrates under one metal beat predicting none, though for electrons only narrowly without the gaps of over 5 eV, but those between two metals on one substrate didn't: they were 0.44 eV off against 0.38, though 70% of those measured at 0.2 eV or more had the right sign. The works were compared with those of 62 pairs, mostly from liquid drops on ceramics or glass and then raised by 28% (the median by which the solid metals' calculated surface energies exceed their liquids' measured surface tensions), and were 0.76 J/m² too high on average, most of all on nitrides, SiC and diamond, and their differences were worse than predicting none (1.04 against 0.54 J/m²). The dipole is unchecked. Where two metals' barriers were calculated to differ by 0.65 eV or more, the measured difference was typically a third of that, so a ranking of metals is the calculation's, and may not hold in real contacts. The 25 electron barriers that were calculated at 0.6 eV or less, with 1.5 eV or more for holes, were 0.5 eV too low on average. About a fifth of the library was added after this comparison: most of its magnets, ordered alloys and semimetals, every crystal of over 24 atoms, and those with Pr, Nd or a noble gas. Eleven electron barriers with those metals, seven of them Cr's, were then 0.77 eV off, or 0.43 without Cr on BN, which was 2.2 eV too low. Three more were stopped unfinished.", "properties": {"electron barrier": {"bar": "missed, with an error in a change of substrate of 0.63 eV, against a bar of 0.40 and 1.31 for predicting no change", "least_change_taken_as_resolved": "0.65 eV"}, "hole barrier": {"bar": "missed, with an error in a change of substrate of 0.80 eV, against a bar of 0.40 and 1.71 for predicting no change", "least_change_taken_as_resolved": "0.8 eV"}}, "failed": {"a barrier's change between two metals on one substrate": "an error of 0.44 eV, against a bar of 0.40 and 0.38 for predicting no change", "work of separation": "an error in a change of 1.04 J/m², against a bar of 0.45 and 0.54 for predicting no change"}}, "known_limit": "Against measurements of liquid metals on crystals with a gap, this method's works of separation did worse than predicting no change. They are those of ideal, clean faces, and can be many times the measured ones, above all on diamond, SiC and nitrides.", "warnings": ["Nothing tests how far the two crystals would react in time, or whether this interface could be grown. Other faces, endings or oxygen contents can give very different values."], "caution": "Some of these results are doubtful; see the notes after them.", "substrate": {"formula": "Se", "space_group": "P3_121", "lattice_lengths_A": [4.312, 4.312, 5.031], "face": "(10-10)", "cells_in_the_ending": 1, "outer_planes_before_relaxing": "Se, Se at 0.9 Å, Se at 1.7 Å", "hse06_gap_eV": 1.57, "r2scan_rvv10_gap_without_spin_orbit_coupling_eV": 1.09, "spin_orbit_coupling_included": true, "bare_ionisation_energy_eV": 5.42, "bare_electron_affinity_eV": 3.84}, "film": {"formula": "Zr3O", "space_group": "R-3c", "lattice_lengths_A": [5.644, 5.644, 15.541], "face": "(0001)", "cells_in_the_ending": 1, "outer_planes_before_relaxing": "Zr₃, O at 1.3 Å, Zr₃ at 2.6 Å", "on_the_relaxed_bare_face": "each element's outermost atom lies at a depth of 0.0 Å for Zr and 1.2 Å for O", "note": "The lattice lengths are the unstrained crystal's, and the bare levels the strained film's.", "bare_work_function_eV": 4.35}, "fit": "3 cells of Zr₃O(0001) on 4 of Se(10-10), with [1-100] along [2-42-3], in 86.8 Å² and 132 atoms; the film is strained by +2.9% and +1.9% in the plane and −1.5% along its normal", "values": {"electron_barrier_eV": 1.06, "hole_barrier_eV": 0.52, "work_of_separation_J_per_m2": 4.48, "shortest_distance_across_A": 2.59, "interface_dipole_eV": -0.55}, "standard_errors": {}, "definitions": {"electron_barrier_eV": "The substrate's conduction edge less the Fermi level.", "hole_barrier_eV": "The Fermi level less the substrate's valence edge.", "work_of_separation_J_per_m2": "The energy to part the interface into two relaxed slabs, with the film still strained.", "shortest_distance_across_A": "The shortest distance between an atom of the substrate and one of the film.", "interface_dipole_eV": "How far joining raises the film's levels against the substrate's, from where a common vacuum level puts them."}, "search": ["the learned potential PET-MAD, with D3's dispersion, relaxed 64 placings of 2 pairs of endings, and has a work of separation of 4.72 J/m² for this one", "Se ends, before relaxing and in one cell of its face, in Se, Se at 0.9 Å, Se at 1.7 Å", "Zr₃O ends, before relaxing and in one cell of its face, in Zr₃, O at 1.3 Å, Zr₃ at 2.6 Å"], "other_endings": [], "bonding": "shortest distance across 2.59 Å (Zr–Se, the film's atom first); contacts within 1.17 times their covalent radii and 0.7 Å of both atoms' shortest: Zr–Se 31.1 per nm² at 2.59–2.65 Å", "structure": {"cell_A": [[8.624, 5.031, 0.0], [-8.624, 5.031, 0.0], [0.0, 0.0, 48.0]], "symbols": "Se Se Se Se Se Se Se Se Se Se Se Se Se Se Se Se Se Se Se Se Se Se Se Se Se Se Se Se Se Se Se Se Se Se Se Se Se Se Se Se Se Se Se Se Se Se Se Se Se Se Se Se Se Se Se Se Se Se Se Se Se Se Se Se Se Se Se Se Se Se Se Se O Zr Zr Zr O Zr Zr Zr O Zr Zr Zr O Zr Zr Zr O Zr Zr Zr O Zr Zr Zr O Zr Zr Zr O Zr Zr Zr O Zr Zr Zr O Zr Zr Zr O Zr Zr Zr O Zr Zr Zr O Zr Zr Zr O Zr Zr Zr O Zr Zr Zr", "substrate_atoms": 72, "positions_from_the_learned_potential_A": [[-1.71, 4.93, 7.16], [-3.13, 6.63, 7.94], [-1.69, 8.29, 8.85], [-3.86, 5.02, 11.04], [-0.98, 6.71, 11.88], [4.8, 3.35, 12.73], [-1.66, 5.03, 14.77], [-3.14, 6.71, 15.62], [-1.66, 8.39, 16.47], [-3.82, 5.03, 18.5], [-0.98, 6.71, 19.35], [4.8, 3.35, 20.2], [-1.66, 5.03, 22.24], [-2.88, 6.77, 23.17], [-1.16, 8.35, 24.36], [-3.83, 5.22, 28.01], [-0.94, 6.9, 27.94], [4.8, 3.55, 28.03], [-6.02, 4.93, 7.16], [1.18, 1.6, 7.94], [2.62, 3.26, 8.85], [-8.17, 5.02, 11.04], [-5.29, 6.71, 11.88], [0.49, 3.35, 12.73], [-5.98, 5.03, 14.77], [1.17, 1.68, 15.62], [2.65, 3.35, 16.47], [-8.13, 5.03, 18.5], [-5.29, 6.71, 19.35], [0.49, 3.35, 20.2], [-5.98, 5.03, 22.24], [1.07, 1.53, 23.35], [3.4, 3.96, 24.21], [0.4, 0.47, 25.23], [1.93, 1.87, 27.93], [-0.94, 3.54, 28.03], [2.6, 4.93, 7.16], [1.18, 6.63, 7.94], [2.62, 8.29, 8.85], [0.46, 5.02, 11.04], [3.33, 6.71, 11.88], [0.49, 8.39, 12.73], [2.65, 5.03, 14.77], [1.17, 6.71, 15.62], [2.65, 8.39, 16.47], [0.49, 5.03, 18.5], [3.33, 6.71, 19.35], [0.49, 8.39, 20.2], [2.65, 5.03, 22.24], [1.25, 6.72, 23.11], [2.83, 8.4, 23.81], [-0.08, 6.62, 25.68], [1.93, 5.22, 28.03], [1.93, 8.58, 28.03], [6.91, 4.93, 7.16], [5.5, 6.63, 7.94], [-1.69, 3.26, 8.85], [4.77, 5.02, 11.04], [-0.98, 1.68, 11.88], [-3.82, 3.35, 12.73], [6.96, 5.03, 14.77], [5.49, 6.71, 15.62], [-1.66, 3.35, 16.47], [4.8, 5.03, 18.5], [-0.98, 1.68, 19.35], [-3.82, 3.35, 20.2], [6.96, 5.03, 22.24], [5.65, 6.66, 23.06], [-1.55, 3.44, 24.0], [4.51, 5.76, 25.19], [7.66, 5.21, 28.04], [4.8, 6.92, 27.97], [1.92, 5.21, 40.84], [0.1, 5.25, 39.85], [2.82, 3.61, 39.86], [2.87, 6.79, 39.87], [-0.95, 6.89, 38.61], [-1.95, 8.5, 37.39], [-1.85, 5.22, 37.38], [0.93, 6.96, 37.39], [4.8, 3.54, 36.12], [2.91, 3.6, 34.84], [2.83, 6.9, 34.84], [0.04, 5.17, 34.85], [1.92, 5.22, 33.58], [0.92, 6.85, 32.32], [0.99, 3.54, 32.32], [3.81, 5.27, 32.32], [-0.96, 6.9, 31.13], [-2.85, 6.89, 29.76], [-0.0, 5.24, 29.78], [0.0, 8.55, 29.78], [7.67, 5.21, 40.84], [5.85, 5.25, 39.85], [-0.06, 8.64, 39.86], [-0.0, 1.76, 39.87], [4.8, 6.89, 38.61], [-4.82, 3.47, 37.39], [3.9, 5.22, 37.38], [-1.95, 1.93, 37.39], [1.92, 8.57, 36.12], [0.04, 8.63, 34.84], [-0.04, 1.87, 34.84], [5.79, 5.17, 34.85], [7.67, 5.22, 33.57], [-1.95, 1.82, 32.32], [-1.88, 8.57, 32.31], [-7.69, 5.27, 32.31], [4.79, 6.91, 31.14], [2.9, 6.9, 29.77], [5.73, 5.25, 29.78], [-2.88, 3.53, 29.77], [-3.83, 5.21, 40.84], [-5.65, 5.25, 39.85], [-2.93, 3.61, 39.86], [-2.88, 6.79, 39.87], [1.92, 1.86, 38.61], [0.93, 3.47, 37.39], [-7.6, 5.22, 37.38], [-4.82, 6.96, 37.39], [-0.95, 3.54, 36.12], [-2.83, 3.6, 34.84], [-2.91, 6.9, 34.84], [-5.71, 5.17, 34.85], [-3.83, 5.23, 33.58], [-4.82, 6.85, 32.32], [-4.76, 3.54, 32.32], [-1.94, 5.27, 32.31], [1.91, 1.87, 31.13], [0.04, 1.87, 29.76], [-5.76, 5.26, 29.76], [2.87, 3.52, 29.77]], "relaxed_positions_A": [[-1.71, 4.93, 7.16], [-3.13, 6.63, 7.94], [-1.69, 8.29, 8.85], [-3.86, 5.02, 11.04], [-0.98, 6.71, 11.88], [4.8, 3.35, 12.73], [-1.66, 5.03, 14.77], [-3.14, 6.71, 15.62], [-1.66, 8.39, 16.47], [-3.82, 5.03, 18.5], [-0.98, 6.71, 19.35], [4.8, 3.35, 20.2], [-1.66, 5.03, 22.24], [-2.89, 6.81, 23.08], [-1.14, 8.34, 24.39], [-3.81, 5.23, 28.0], [-0.93, 6.92, 27.96], [4.8, 3.57, 28.01], [-6.02, 4.93, 7.16], [1.18, 1.6, 7.94], [2.62, 3.26, 8.85], [-8.17, 5.02, 11.04], [-5.29, 6.71, 11.88], [0.49, 3.35, 12.73], [-5.98, 5.03, 14.77], [1.17, 1.68, 15.62], [2.65, 3.35, 16.47], [-8.13, 5.03, 18.5], [-5.29, 6.71, 19.35], [0.49, 3.35, 20.2], [-5.98, 5.03, 22.24], [1.01, 1.5, 23.35], [3.42, 3.96, 24.21], [0.42, 0.45, 25.25], [1.95, 1.88, 27.95], [-0.93, 3.56, 28.02], [2.6, 4.93, 7.16], [1.18, 6.63, 7.94], [2.62, 8.29, 8.85], [0.46, 5.02, 11.04], [3.33, 6.71, 11.88], [0.49, 8.39, 12.73], [2.65, 5.03, 14.77], [1.17, 6.71, 15.62], [2.65, 8.39, 16.47], [0.49, 5.03, 18.5], [3.33, 6.71, 19.35], [0.49, 8.39, 20.2], [2.65, 5.03, 22.24], [1.2, 6.7, 23.08], [2.8, 8.38, 23.79], [-0.09, 6.61, 25.68], [1.95, 5.23, 28.02], [1.94, 8.6, 28.03], [6.91, 4.93, 7.16], [5.5, 6.63, 7.94], [-1.69, 3.26, 8.85], [4.77, 5.02, 11.04], [-0.98, 1.68, 11.88], [-3.82, 3.35, 12.73], [6.96, 5.03, 14.77], [5.49, 6.71, 15.62], [-1.66, 3.35, 16.47], [4.8, 5.03, 18.5], [-0.98, 1.68, 19.35], [-3.82, 3.35, 20.2], [6.96, 5.03, 22.24], [5.63, 6.65, 23.03], [-1.57, 3.47, 24.02], [4.56, 5.78, 25.16], [7.68, 5.22, 28.04], [4.83, 6.93, 27.98], [1.91, 5.22, 40.88], [0.09, 5.26, 39.89], [2.81, 3.61, 39.9], [2.86, 6.79, 39.91], [-0.96, 6.9, 38.65], [-1.96, 8.51, 37.43], [-1.86, 5.23, 37.42], [0.92, 6.97, 37.43], [4.79, 3.55, 36.16], [2.9, 3.61, 34.88], [2.82, 6.91, 34.88], [0.03, 5.18, 34.89], [1.91, 5.23, 33.61], [0.91, 6.84, 32.34], [1.0, 3.55, 32.33], [3.78, 5.3, 32.31], [-0.97, 6.91, 31.09], [-2.88, 6.91, 29.75], [0.01, 5.24, 29.79], [-0.0, 8.57, 29.8], [7.66, 5.22, 40.88], [5.84, 5.26, 39.89], [-0.06, 8.64, 39.9], [-0.01, 1.76, 39.91], [4.79, 6.9, 38.65], [-4.83, 3.48, 37.43], [3.89, 5.23, 37.42], [-1.96, 1.94, 37.43], [1.91, 8.58, 36.16], [0.03, 8.64, 34.88], [-0.05, 1.88, 34.88], [5.78, 5.18, 34.89], [7.66, 5.23, 33.61], [-1.96, 1.81, 32.33], [-1.87, 8.58, 32.32], [-7.71, 5.29, 32.32], [4.78, 6.92, 31.1], [2.89, 6.91, 29.75], [5.73, 5.26, 29.78], [-2.88, 3.54, 29.78], [-3.84, 5.22, 40.88], [-5.66, 5.26, 39.89], [-2.94, 3.61, 39.9], [-2.89, 6.79, 39.91], [1.91, 1.87, 38.65], [0.92, 3.48, 37.43], [-7.61, 5.23, 37.42], [-4.83, 6.97, 37.43], [-0.96, 3.55, 36.16], [-2.84, 3.61, 34.88], [-2.92, 6.91, 34.88], [-5.72, 5.18, 34.89], [-3.83, 5.23, 33.61], [-4.83, 6.84, 32.33], [-4.75, 3.55, 32.33], [-1.96, 5.3, 32.31], [1.91, 1.88, 31.11], [0.04, 1.88, 29.75], [-5.76, 5.27, 29.76], [2.86, 3.53, 29.78]], "largest_force_eV_per_A": 0.039}, "notes_on_the_results": {"warnings": ["The joined cell has rearranged, moving an atom of Se in Se by 2.3 Å, and another search could end elsewhere.", "The crystals have begun to react or mix, and the values include that. These atoms have lost at least half of their shortest bonds to their own crystal, and are bonded to the other: 9 Se of Se (from Se to Zr)."]}, "run_times": ["structure search with the learned potential PET-MAD and D3 (132 atoms): 889 s on 16 vCPUs (AMD EPYC).", "r²SCAN+rVV10 potentials and edges of a bulk crystal in our DFT code (3 atoms): 14 s on 16 vCPUs (Intel Xeon).", "HSE06 band edges of a bulk crystal in our DFT code (3 atoms): 12 s on 16 vCPUs (AMD EPYC).", "r²SCAN+rVV10 relaxation of a slab in our DFT code, 3 runs (60 to 132 atoms): 86 to 517 s each on 16 vCPUs (AMD EPYC, Intel Xeon).", "r²SCAN+rVV10 single point of a slab in our DFT code, 3 runs (60 to 132 atoms): 43 to 436 s each on 16 vCPUs (AMD EPYC)."]}